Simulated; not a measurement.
{"property": "how strain changes a point defect's energies", "host": "monoclinic ZrO2", "formula": "ZrO2", "defect": "Mg on a site of Zr paired with Sc on a site of Zr", "symbol": "Mg_Zr–Sc_Zr", "method": "Plane-wave PAW DFT, in a supercell of 144 sites with one k-point away from Γ, Gaussian smearing of 0.01 eV and no symmetry, at 0 K and without vibrations, dispersion or spin–orbit coupling. Each charge starts from its own lowest site, structure and spin, which a search of many sites, rebonded shapes and random moves had found in r²SCAN and HSE06, without strain and with an older build. HSE06 relaxed the atoms to 0.005 eV/Å without strain, and to 0.01 at each strain of the series. DD-r²SCAN and r²SCAN each moved the atoms again, without strain. Each method has its own lattice and elastic constants, and its cutoff's middle is 510 eV in HSE06, 570 eV in DD-r²SCAN and 570 eV in r²SCAN. DD-r²SCAN is a dielectric-dependent global hybrid on r²SCAN, whose 20.6% of exact exchange is the inverse of r²SCAN's optical permittivity. Each relaxed cell was searched for lower electronic states. A strained one starts from the unstrained structure and magnetic order, so another form may come lower under strain. Dipoles come from the stress less the perfect supercell's, averaged over the defect's own symmetry. Charged formation energies have Kumagai and Oba's correction, with r²SCAN's static permittivity and its slope in the strain. Their dipoles take the band edge's own slope, in place of the program's estimated offset.", "known_error": "Against measurements, and as a share of their mean size, HSE06 missed the volumes of 12 dopants in Si, Ge, GaAs and diamond by 20% on average, the pressure shifts of 16 levels in Si, Ge, GaAs and InP by 19%, and the traceless dipoles of 6 defects in Si and diamond by 26%, with every clear sign right. Most of those levels' shifts are largely the band's own. No other host was checked, and so no oxide or nitride.", "definitions": "Strain and stress are positive in tension. The conventional cell's a lies along x and its b in the plane of x and y, and tensors are listed as xx, yy, zz, yz, xz and xy. The elastic dipole is minus the formation energy's slope in the strain, with the atoms' chemical potentials fixed. The relaxation volume is that energy's slope in the pressure, where 1 Å³ is 6.24 meV/GPa. It's the crystal's change of volume at a fixed number of sites. An atom's listed neighbours are only its nearest, and may leave out bonds that are over about a tenth longer. A charged defect's values depend on where its electrons go, and have the Fermi level tied to the valence band's top unless they name the conduction band. Where a strain splits either edge, dipoles and slopes take its mean, while the series takes the highest valence state and the lowest conduction one. Under biaxial strain the crystal is a film on the named plane with a free face, and under uniaxial stress a bar along the named direction with free sides, both by linear elasticity. The values hold only for the printed form and its copies under the host's symmetry. Any form on an unlike site or along an unlike bond wasn't strained, though it can lie close in energy and have slopes of the other sign.", "notes": ["At the charge -3: In the search this pair lay above its separated parts at every Fermi level, so it isn't bound, and would last only while they can't move.", "By the search it can also take the charge 0, at which it wasn't strained."], "host_crystal": {"space_group": "P2_1/c", "a_b_c_Å": {"HSE06": [5.15, 5.197, 5.323], "DD-r²SCAN": [5.135, 5.199, 5.305], "r²SCAN": [5.153, 5.225, 5.33]}, "β_in_HSE06_degrees": 99.6, "volume_per_atom_Å3": {"HSE06": 11.71, "DD-r²SCAN": 11.65, "r²SCAN": 11.8}, "bulk_modulus_GPa": {"HSE06": 203, "DD-r²SCAN": 185, "r²SCAN": 176}, "elastic_constants_in_HSE06_GPa": {"C11": 344, "C12": 177, "C13": 107, "C15": 45, "C22": 393, "C23": 170, "C25": -6, "C33": 293, "C35": 1, "C44": 87, "C46": -10, "C55": 92, "C66": 130}, "band_gap_eV": {"HSE06": 5.3, "DD-r²SCAN": 6.02, "r²SCAN": 4.15}, "gap_under_pressure_meV_per_GPa": {"HSE06": -3.6, "DD-r²SCAN": 1.9, "r²SCAN": 0.8}, "dipole_to_add_per_unit_charge_for_the_conduction_band_in_HSE06_eV": [0.1, 3.7, -3.5, 0.0, -2.1, 0.0]}, "states": [{"charge": -1, "net_spin_μB": 0, "structure_in_HSE06": {"point_group_within_0.1_Å": "1", "in_words": "One Sc has 6 O at 2.07 to 2.26 Å, and lies 0.15 Å from a site of Zr, which in the perfect crystal has 7 neighbours at a mean 2.15 Å. One Mg has 7 O at 2.03 to 2.31 Å, and lies 0.23 Å from a site of Zr, which in the perfect crystal has 7 neighbours at a mean 2.15 Å. The host's other largest moves are O by 0.88 Å and O by 0.59 Å.", "nearest_atoms_Å": ["Sc -0.22 -1.21 1.35", "Mg 0.22 1.21 -1.35", "O 0.84 2.53 0.06", "O 0.40 -2.67 2.69", "O -0.98 -0.45 -1.52", "O -1.58 2.17 -1.75", "O -1.48 0.33 1.93", "O -1.98 -2.17 0.80", "O 1.20 -0.09 0.29", "O 1.28 2.58 -2.62", "O 0.85 -0.11 2.94", "O 0.80 -2.74 0.03", "O 1.69 -0.12 -2.45", "O -0.92 -0.05 -2.92"]}, "Bader_charges_and_volumes_in_HSE06": "Sc +2.16 e and 8.7 Å³; Mg +1.77 e and 4.9 Å³; the perfect host's O -1.36 e and 12.7 Å³; the perfect host's Zr +2.73 e and 9.8 Å³", "elastic_dipole_eV": {"HSE06": [3.6, -6.6, -5.2, 0.8, 2.7, -1.9], "DD-r²SCAN": [4.9, -7.8, -2.0, 0.8, 1.9, -2.0], "r²SCAN": [4.7, -7.3, -2.0, 0.7, 2.0, -1.9]}, "relaxation_volume_Å3": {"HSE06": -1.9, "DD-r²SCAN": 0.4, "r²SCAN": 0.2}, "relaxation_volume_with_the_Fermi_level_at_the_conduction_band_Å3": {"HSE06": -1.3, "DD-r²SCAN": 0.0, "r²SCAN": 0.1}, "slopes_of_the_formation_energy": {"meV_per_%_of_biaxial_strain": {"(0 0 1)": {"HSE06": -8, "DD-r²SCAN": 15, "r²SCAN": 13}}, "meV_per_%_of_strain_under_uniaxial_stress": {"[1 0 0]": {"HSE06": -55, "DD-r²SCAN": -74, "r²SCAN": -68}}}}, {"charge": -3, "net_spin_μB": 0, "structure_in_HSE06": {"point_group_within_0.1_Å": "1", "in_words": "One Mg has 6 O at 2.02 to 2.28 Å, and lies on a site of Zr, which in the perfect crystal has 7 neighbours at a mean 2.15 Å. One Sc has 7 O at 2.06 to 2.35 Å, and lies on a site of Zr, which in the perfect crystal has 7 neighbours at a mean 2.15 Å.", "nearest_atoms_Å": ["Sc -0.19 1.46 1.32", "Mg 0.19 -1.46 -1.32", "O -1.51 -0.39 -1.60", "O -1.94 0.40 1.06", "O -0.93 -3.03 -0.51", "O -1.38 3.01 2.11", "O -0.96 2.20 -0.54", "O -0.53 -2.21 -3.21", "O 0.96 -0.08 0.16", "O 0.48 0.01 2.80", "O 1.41 2.63 0.36", "O 1.86 -2.65 -2.27", "O 1.39 0.07 -2.50", "O 0.98 2.57 3.03"]}, "Bader_charges_and_volumes_in_HSE06": "Mg +1.77 e and 4.9 Å³; Sc +2.17 e and 8.3 Å³", "elastic_dipole_eV": {"HSE06": [10.0, -2.0, -4.9, 0.1, 0.1, -0.6], "DD-r²SCAN": [11.5, -3.5, -0.9, 0.1, -0.5, -0.7], "r²SCAN": [10.7, -3.7, -1.2, 0.1, -0.3, -0.7]}, "relaxation_volume_Å3": {"HSE06": 1.1, "DD-r²SCAN": 4.0, "r²SCAN": 3.6}, "relaxation_volume_with_the_Fermi_level_at_the_conduction_band_Å3": {"HSE06": 2.9, "DD-r²SCAN": 3.1, "r²SCAN": 3.2}, "slopes_of_the_formation_energy": {"meV_per_%_of_biaxial_strain": {"(0 0 1)": {"HSE06": -126, "DD-r²SCAN": -91, "r²SCAN": -83}}, "meV_per_%_of_strain_under_uniaxial_stress": {"[1 0 0]": {"HSE06": -114, "DD-r²SCAN": -134, "r²SCAN": -125}}}}], "levels": [{"transition": "(-1/-3)", "notes": ["These charges' lowest forms are different centres, on unlike sites, along unlike axes or with their parts exchanged. So this level and its shifts hold only if the defect can move from one to the other."], "above_the_valence_band_eV": {"HSE06": 1.67, "DD-r²SCAN": 1.96, "r²SCAN": 0.83}, "growth_of_its_distance_from_the_valence_band_meV_per_GPa": {"HSE06": 9, "DD-r²SCAN": 11, "r²SCAN": 11}, "growth_of_its_distance_from_the_conduction_band_meV_per_GPa": {"HSE06": -13, "DD-r²SCAN": -9, "r²SCAN": -10}}], "agreement_of_the_methods": "Each of the defect's volumes and slopes has 3 methods. Of the 10 that aren't close to zero, they differ on the sign of 3 (the volume of the charge -1, the volume of the charge -1 at the conduction band and the biaxial slope for the charge -1 on (0 0 1)), and their range is a median 30% of the largest size. They agree on the order of the charges' volumes.", "series_in_HSE06": {"hydrostatic_pressure": {"volume_change_%": [-1.5, 0.0, 1.5], "pressure_GPa": [2.91, 0.0, -3.05], "band_gap_eV": [5.294, 5.296, 5.311], "charge_-1": {"change_in_formation_energy_meV": [-12, 0, 48], "mean_distance_from_Sc_to_its_6_nearest_O_Å": [2.119, 2.131, 2.143], "mean_distance_from_Mg_to_its_5_nearest_O_Å": [2.107, 2.115, 2.125]}, "charge_-3": {"change_in_formation_energy_meV": [55, 0, -9], "mean_distance_from_Mg_to_its_5_nearest_O_Å": [2.133, 2.14, 2.149], "mean_distance_from_Sc_to_its_6_nearest_O_Å": [2.145, 2.155, 2.166]}, "(-1/-3)_between_different_centres_above_the_valence_band_eV": [1.7, 1.667, 1.638]}, "biaxial_strain_on_(0 0 1)": {"strain_%": [-2.0, -1.0, 0.0, 1.0, 2.0], "stress_GPa": [-8.19, -4.09, 0.0, 3.97, 7.74], "volume_change_per_unit_strain": 1.05, "band_gap_eV": [5.553, 5.396, 5.296, 5.226, 5.17], "rise_of_the_valence_top_beyond_its_mean_slope_meV": [-42, -12, 0, -10, -36], "charge_-1": {"change_in_formation_energy_meV": [19, 8, 0, -13, -35], "mean_distance_from_Sc_to_its_6_nearest_O_Å": [2.114, 2.122, 2.131, 2.141, 2.152], "mean_distance_from_Mg_to_its_5_nearest_O_Å": [2.073, 2.093, 2.115, 2.137, 2.159]}, "charge_-3": {"change_in_formation_energy_meV": [322, 147, 0, -113, -207], "mean_distance_from_Mg_to_its_5_nearest_O_Å": [2.106, 2.123, 2.14, 2.155, 2.169], "mean_distance_from_Sc_to_its_6_nearest_O_Å": [2.13, 2.142, 2.155, 2.168, 2.181]}, "(-1/-3)_between_different_centres_above_the_valence_band_eV": [1.818, 1.736, 1.667, 1.617, 1.58]}, "uniaxial_stress_along_[1 0 0]": {"strain_%": [-1.0, 0.0, 1.0], "stress_GPa": [-2.3, 0.0, 2.43], "volume_change_per_unit_strain": 0.47, "band_gap_eV": [5.296, 5.296, 5.285], "charge_-1": {"change_in_formation_energy_meV": [57, 0, -51], "mean_distance_from_Sc_to_its_6_nearest_O_Å": [2.127, 2.131, 2.136], "mean_distance_from_Mg_to_its_5_nearest_O_Å": [2.113, 2.115, 2.118]}, "charge_-3": {"change_in_formation_energy_meV": [119, 0, -114], "mean_distance_from_Mg_to_its_5_nearest_O_Å": [2.137, 2.14, 2.144], "mean_distance_from_Sc_to_its_6_nearest_O_Å": [2.152, 2.155, 2.158]}, "(-1/-3)_between_different_centres_above_the_valence_band_eV": [1.698, 1.667, 1.635]}}, "run_times": ["HSE06 relaxation and search for lower states of the perfect supercell, in the DFT code (144 atoms): 37 s on one H200.", "HSE06 relaxation and search for lower states, in the DFT code, 2 runs (144 atoms): 32 to 35 s each on one H100.", "HSE06 relaxations and searches for lower states under strain of the perfect supercell, in the DFT code, 2 runs (144 atoms): 54 to 107 s each on one H100.", "HSE06 relaxations and searches for lower states under strain of the perfect supercell, in the DFT code (144 atoms): 51 s on one H200.", "HSE06 relaxations and searches for lower states under strain, in the DFT code, 2 runs (144 atoms): 227 to 239 s each on one H100.", "DD-r²SCAN relaxation and search for lower states of the perfect supercell, in the DFT code (144 atoms): 49 s on one H200.", "DD-r²SCAN relaxation and search for lower states, in the DFT code, 2 runs (144 atoms): 46 to 51 s each on one H100.", "r²SCAN relaxation and search for lower states of the perfect supercell, in the DFT code (144 atoms): 147 s on 8 vCPUs (AMD EPYC).", "r²SCAN relaxation and search for lower states, in the DFT code, 2 runs (144 atoms): 253 to 309 s each on 8 vCPUs (AMD EPYC 9755)."]}